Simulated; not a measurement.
{"property": "segregation of a dopant, solute or vacancy to a planar fault", "host": "Pt", "host_structure": "fcc", "fault": "intrinsic stacking fault on (1 1 1)", "guest": "interstitial C", "series": ["Interstitials at the intrinsic stacking fault on (1 1 1) in fcc Pt"], "definition": "A segregation energy is that of the cell with the guest at a site, less that with it at the reference, 12.0 Å from the fault's middle. A negative one means that the fault binds the guest.", "method": "r²SCAN, with plane waves and PAW, in a fixed periodic cell of 132 sites, in which the faults lie 25 Å apart and the guest 9.7 Å from its images. The learned potential PET-MAD, which knows no charge, relaxed 11 starts, in the empty spheres near the fault and far from it. r²SCAN relaxed every atom from 6 starts, among them the potential's lowest forms, keeping each start's symmetry. The plane waves faded out smoothly about a cutoff of 570 eV, with Gaussian smearing of 0.2 eV, and energies are taken to zero width. It was relaxed on 4×4×1 k-points, and its energy is on 7×7×2. The DFT code's search for lower electronic states ran on each final structure, on the coarser mesh, and included magnetic ones. PBEsol and RPBE repeated the main sites as single points on r²SCAN's structures, at 390 and 390 eV. The structures were scaled by 0.994 for PBEsol and 1.013 for RPBE, which brings the pure host to that functional's own volume. There is no spin–orbit coupling, and no vibration or temperature. Neighbours are listed out to 3.40 Å, or to 1.22 times the nearest one's distance if that is more.", "known_errors": "These segregation energies haven't been checked against measurements. Wider or longer cells, or denser k-meshes, moved the energies of ten substitutional solutes in nonmagnetic elemental metals by 0.005 eV (5%) on average, and at most by 0.02. Larger cells weren't tried in compounds. A search with three times the starts and no symmetry changed one of 13 cases drawn at random, none of them an interstitial, by over 0.01 eV. That was Ni in TiN, by 0.06, which can leave its site in several directions. A metal's expansion is an estimate, corrected by the finer mesh's stress and a guessed stiffness, and can differ by 0.05 Å from its relaxed structure's.", "segregation_energy_on_the_lowest_site_found_in_the_fault's_own_layers_eV": {"r2SCAN": -0.207, "PBEsol": -0.194, "RPBE": -0.173}, "agreement": "The methods agree on the sign. They span 0.034, or 18% of their mean size.", "sites": [{"height_ang": 0.0, "segregation_energy_eV": {"r2SCAN": -0.205}, "r2SCAN": {"neighbours_ang": "6 Pt at 2.067", "bader_charge_e": -0.44, "segregation_on_the_coarser_mesh_eV": -0.15}}, {"height_ang": -0.54, "segregation_energy_eV": {"r2SCAN": -0.207, "PBEsol": -0.194, "RPBE": -0.173}, "r2SCAN": {"neighbours_ang": "1 Pt at 1.916, 3 Pt at 1.924, 1 Pt at 2.973, 3 Pt at 3.251, 6 Pt at 3.282", "bader_charge_e": -0.25, "segregation_on_the_coarser_mesh_eV": -0.177}}, {"height_ang": -2.25, "segregation_energy_eV": {"r2SCAN": 0.015}, "r2SCAN": {"neighbours_ang": "3 Pt at 2.043, 3 Pt at 2.077", "bader_charge_e": -0.41, "segregation_on_the_coarser_mesh_eV": 0.056}}, {"height_ang": -4.58, "segregation_energy_eV": {"r2SCAN": 0.334}, "r2SCAN": {"neighbours_ang": "3 Pt at 2.043, 3 Pt at 2.055", "bader_charge_e": -0.39, "segregation_on_the_coarser_mesh_eV": 0.358}}, {"height_ang": -11.42, "segregation_energy_eV": {"r2SCAN": 0.357}, "r2SCAN": {"neighbours_ang": "6 Pt at 2.050", "bader_charge_e": -0.4, "segregation_on_the_coarser_mesh_eV": 0.364}}, {"height_ang": -11.97, "role": "the reference", "stands_at_eV": 0.0, "r2SCAN": {"neighbours_ang": "4 Pt at 1.913, 3 Pt at 3.254, 6 Pt at 3.276, 3 Pt at 3.314", "bader_charge_e": -0.25}}], "relaxation_volume_at_the_reference_from_the_cell's_pressure_r2SCAN_ang3": 11.1, "clean_fault_r2SCAN": {"energy_mJ_per_m2": 336, "expansion_along_the_normal_ang": 0.08, "volume_for_each_site_ang3": 15.36}, "perfect_crystal_r2SCAN": {"space_group": "Fm-3m (225)", "unstrained_cell_to_which_the_indices_refer": {"a_ang": 3.942, "b_ang": 3.942, "c_ang": 3.942, "alpha": 90.0, "beta": 90.0, "gamma": 90.0}, "bulk_modulus_at_fixed_shape_and_sites_GPa": 271}, "structures_r2SCAN": {"about": "The atoms are those nearest the guest, in Å from it, with z along the fault's normal.", "cell_ang": [[8.361, -4.827, 0.0], [0.0, 9.655, 0.0], [0.0, 0.0, 25.116]], "at_a_height_of_-0.54_ang": ["C 0.000 0.000 0.000", "Pt 0.000 0.000 1.916", "Pt -1.556 -0.898 -0.689", "Pt 0.000 1.797 -0.689", "Pt 1.556 -0.898 -0.689", "Pt 0.000 0.000 -2.973", "Pt 2.762 1.595 -0.630", "Pt 0.000 -3.190 -0.630", "Pt -2.762 1.595 -0.630", "Pt 1.406 2.415 1.721", "Pt 2.795 0.010 1.721", "Pt -1.389 -2.426 1.721", "Pt 1.389 -2.426 1.721", "Pt -2.795 0.010 1.721", "Pt -1.406 2.415 1.721", "Pt 1.414 2.416 -2.966", "Pt 2.799 0.017 -2.966", "Pt -1.385 -2.433 -2.966", "Pt 1.385 -2.433 -2.966", "Pt -2.799 0.017 -2.966", "Pt -1.414 2.416 -2.966", "Pt -1.391 4.106 -0.632", "Pt 2.860 -3.257 -0.632", "Pt -1.419 -0.819 4.078", "Pt 0.000 1.638 4.078", "Pt 1.419 -0.819 4.078", "Pt -4.168 -2.406 1.715", "Pt 0.000 4.813 1.715", "Pt 4.168 -2.406 1.715", "Pt 2.780 1.605 4.024"], "at_the_reference": ["C 0.000 0.000 0.000", "Pt 0.000 0.000 1.911", "Pt -1.555 0.898 -0.661", "Pt 0.000 -1.795 -0.661", "Pt 1.555 0.898 -0.661", "Pt -2.771 -1.600 -0.595", "Pt 2.771 -1.600 -0.595", "Pt 0.000 3.200 -0.595", "Pt 1.399 2.422 1.706", "Pt 2.797 0.000 1.706", "Pt -1.398 -2.422 1.706", "Pt 1.398 -2.422 1.706", "Pt -2.797 0.000 1.706", "Pt -1.399 2.422 1.706", "Pt -1.389 -0.802 -2.900", "Pt 0.000 1.603 -2.900", "Pt 1.389 -0.802 -2.900", "Pt -2.838 3.252 -0.599", "Pt 1.397 -4.084 -0.599", "Pt -1.420 -0.820 4.051", "Pt 0.000 1.640 4.051", "Pt 1.420 -0.820 4.051", "Pt 2.838 1.639 -2.927", "Pt 0.000 -3.277 -2.927", "Pt -2.838 1.639 -2.927", "Pt -4.176 -2.411 1.696", "Pt 0.000 4.822 1.696", "Pt 4.176 -2.411 1.696", "Pt 2.780 1.605 3.982", "Pt 0.000 -3.210 3.982"]}, "run_times": ["r²SCAN relaxation of the perfect crystal, in the DFT code (1 atoms): 16 s on 8 vCPUs (AMD EPYC).", "r²SCAN relaxation of a fault, with single points of it and of the perfect crystal, in the DFT code (11 atoms): 445 s on 16 vCPUs (AMD EPYC).", "a search of a guest's sites and forms on the learned potential PET-MAD (132 atoms): 48 s on 16 vCPUs (AMD EPYC).", "r²SCAN runs of the wide cell without a guest, in the DFT code, 2 runs (132 atoms): 56 to 540 s each on 16 vCPUs (AMD EPYC).", "r²SCAN relaxation and single point of a guest at one site, in the DFT code, 6 runs (133 atoms): 1,865 to 4,736 s each on 16 vCPUs (AMD EPYC, AMD EPYC 9755, Intel Xeon, Intel Xeon 6975P-C).", "PBEsol search for the perfect crystal's volume, in the DFT code (1 atoms): 5 s on 8 vCPUs (AMD EPYC).", "PBEsol single points on r²SCAN's structures, in the DFT code, 2 runs (133 atoms): 1,026 to 1,032 s each on 16 vCPUs (AMD EPYC 9755).", "RPBE search for the perfect crystal's volume, in the DFT code (1 atoms): 5 s on 8 vCPUs (AMD EPYC).", "RPBE single points on r²SCAN's structures, in the DFT code, 2 runs (133 atoms): 983 to 1,001 s each on 16 vCPUs (Intel Xeon 6975P-C)."]}